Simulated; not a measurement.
{"formula": "Ca4Pt3Ag", "space_group": "Pmm2", "property": "plasma frequency and Fermi velocity", "method": {"name": "r²SCAN", "program": "The DFT code and BoltzTraP2 26.3.1", "known_error": "In our tests on 28 metals, its plasma frequencies missed the measured ones by 13% in the median and were mostly too high, most of all in the magnets Fe and FeSn, at 1.7 and 2.6 times the measured."}, "notes": ["BoltzTraP2 interpolated the bands from 480 irreducible k-points. The sums over the Fermi surface are at 300 K, without spin–orbit coupling. The plasma frequency is Drude's, unscreened. All electrons are taken to have one mean free path λ, which isn't calculated. Correlations that make electrons heavier are left out."], "values": {"plasma_frequency_eV": 3.68, "rms_fermi_velocity_1e5_m_per_s": 6.74, "resistivity_times_mean_free_path_1e-16_ohm_m2": 25.8, "lowest_plasma_frequency_eV": 2.86, "highest_plasma_frequency_eV": 4.32, "resistivity_times_mean_free_path_along_best_axis_1e-16_ohm_m2": 20.2, "resistivity_times_mean_free_path_along_worst_axis_1e-16_ohm_m2": 39.2}, "structure": {"cell": {"a": 3.959, "b": 4.418, "c": 10.767}, "sites": [["Ca", "1a", 0, 0, 0], ["Ca", "1b", 0, 0.5, 0.297], ["Ca", "1c", 0.5, 0, 0.5068], ["Ca", "1d", 0.5, 0.5, 0.7741], ["Pt", "1a", 0, 0, 0.725], ["Pt", "1b", 0, 0.5, 0.5672], ["Pt", "1c", 0.5, 0, 0.2215], ["Ag", "1d", 0.5, 0.5, 0.0706]], "relaxed_in": "r²SCAN", "starting_structure": "a guess, made by putting other elements into a known structure and scaling its cell"}, "ground_state": {"method": "r²SCAN", "program": "dft", "energy_above_hull_meV_per_atom": 22, "magnetic_order": "none"}, "notes_on_the_results": {"notes": ["The plasma frequency is 4.32 eV along b, 3.70 along a and 2.86 along c, with a root mean square of 3.68. On their own k-mesh, these sums have 0.27 states per eV and atom at the Fermi level.", "The resistivity times λ is 20.2 × 10⁻¹⁶ Ω m² along b, 24.3 along a and 39.2 along c, with a harmonic mean of 25.8."]}, "run_times": {"this_property": ["r²SCAN single point with band energies (8 atoms, 240 k-points, bands at 82 k-points): 44 s on 4 vCPUs (Intel Xeon).", "r²SCAN single point with band energies, 4 runs (8 atoms, 240 k-points): from 14 s (bands at 320 k-points) to 35 s (bands at 198 k-points) on 16 vCPUs, summing to 88 s.", "BoltzTraP2, band interpolation and Boltzmann transport, 3 runs (8 atoms, 2 bands): from 4 s (82 irreducible k-points) to 5 s (480 irreducible k-points) on 4 vCPUs (AMD EPYC), summing to 13 s.", "Together these used 27 vCPU-minutes."]}}